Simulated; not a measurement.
{"title": "Ordered monolayers of R–COOH (R = 11-aminoundecyl) on bare monoclinic ZrO₂(-111)", "method": "Plane-wave PAW DFT in VASP 6.6.1, at 0 K with no vibrations. rev-vdW-DF2 relaxed the structures, and r²SCAN+rVV10, optB88-vdW and BEEF-vdW are single points on those. The three vdW-DFs use VASP's recommended PAW datasets at 500 eV, and r²SCAN+rVV10 harder ones at 600 eV. The single points have real-space projectors, a dipole correction and on a metal a finer mesh of k-points than the relaxations. Smearing is Gaussian, of 0.15 eV on a metal and otherwise 0.03, and energies are extrapolated to none. At each density, rigid molecules with extended chains were packed from random starts, the learned potential PET-MAD-S with D3 relaxed and varied the best of those, and DFT relaxed the lowest few. The free molecule is the lowest of up to four conformers, with its chain extended. A second search on the potential began from the lowest arrangements of the heads and their protons that it had found with ethyl tails.", "known_errors": "This kind of calculation missed our marks against measured monolayers, each of which was compared at its measured density, or else at the one with the lowest energy per molecule. For 33 layers the change of work function was off by 0.5 to 0.6 eV (69 to 87%, by the functional), mostly too negative, which is about as poor as guessing one value. Only 8 of those were measured from a clean face, and there rev-vdW-DF2 was off by 0.4 eV (56%). The tilts of 22 were off by 23° (109%), mostly too large. The thicknesses of 13 were off by 18%, and the densities of 18 by 19%, both mostly too small. The energies are unchecked. A second, harder search of 55 random layers found a packing over 0.1 eV lower for 3 of them, by up to 0.3 eV (16%). It moved their changes of work function, which depend strongly on the packing, by about 0.14 eV (12%) on average, and by up to 1.6 eV. Finer k-points moved 16 layers' energies by at most 0.02 eV (0.3% on average). The layer is a perfect crystal with at most three molecules in its cell, on a flat face. So small a cell can space the heads unevenly, which overstates a layer's crowding. A real layer has disordered chains, domains and pinholes, and may rebuild the face, as thiolates do on Cu, Ag and Au by binding adatoms. The search started from the stated form of the head, with acidic protons free to move, so another form may be lower. No barrier to forming the layer, or to its falling apart, was calculated. The energies leave out the entropy that a gas loses on binding, and any solvent, so they don't by themselves say which density forms. ", "face": {"name": "bare monoclinic ZrO₂(-111)", "made": "The slab was cut from the bulk crystal, with 3 trilayers, of which the lowest is held. Its back is bare and relaxed. It keeps the lattice constants of r²SCAN+rVV10, and was relaxed again in each layer's own cell."}, "molecule": {"formula": "C₁₂H₂₅NO₂", "smiles": "OC(=O)CCCCCCCCCCCN", "R": "11-aminoundecyl"}, "equation": "R–COOH → RCOO* + H*", "notation": "* marks what is on the face, and a negative energy is downhill from the clean face and the gas. The H* is on one of the face's anions. A tilt is from the face's normal, and the thickness runs from the clean face's highest atom to each molecule's highest, both other than H, and is averaged over the cell's molecules. The change of work function is that of the vacuum level over the face, against that under the slab. It leaves out band bending.", "layers": [{"molecules_per_nm²": 4.51, "area_per_molecule_Å²": 22.2, "molecules_in_the_cell": 2, "k_points": "3×3", "energy_of_the_equation_per_molecule_eV": {"rev-vdW-DF2": -2.87, "r²SCAN+rVV10": -3.1, "optB88-vdW": -3.4, "BEEF-vdW": -2.17}, "energy_per_area_in_rev-vdW-DF2_eV_per_nm²": -12.9, "change_of_work_function_eV": {"rev-vdW-DF2": -1.94, "r²SCAN+rVV10": -1.93, "optB88-vdW": -1.93, "BEEF-vdW": -1.8}, "tilt_of_each_tail_degrees": [42, 42], "thickness_Å": 13.1, "gauche_bonds_within_the_cell's_tails": 0, "each_molecule's_bonds_to_the_face_Å": ["O–Zr 2.26", "O–Zr 2.17, O–Zr 2.22"], "packings_relaxed_with_the_potential": 476, "DFT's_other_packings_above_it_eV_per_molecule": [0.01, 0.12]}, {"molecules_per_nm²": 2.25, "area_per_molecule_Å²": 44.3, "molecules_in_the_cell": 1, "k_points": "3×3", "energy_of_the_equation_per_molecule_eV": {"rev-vdW-DF2": -3.2, "r²SCAN+rVV10": -3.52, "optB88-vdW": -3.72, "BEEF-vdW": -2.54}, "energy_per_area_in_rev-vdW-DF2_eV_per_nm²": -7.2, "change_of_work_function_eV": {"rev-vdW-DF2": -0.69, "r²SCAN+rVV10": -0.67, "optB88-vdW": -0.68, "BEEF-vdW": -0.61}, "tilt_of_each_tail_degrees": [68], "thickness_Å": 7.2, "gauche_bonds_within_the_cell's_tails": 0, "each_molecule's_bonds_to_the_face_Å": ["O–Zr 2.21, O–Zr 2.28"], "packings_relaxed_with_the_potential": 236, "DFT's_other_packings_above_it_eV_per_molecule": [0.03, 0.04]}], "between_the_densities": {"molecules_per_nm²_with_the_lowest_energy_per_molecule": {"rev-vdW-DF2": 2.25, "r²SCAN+rVV10": 2.25, "optB88-vdW": 2.25, "BEEF-vdW": 2.25}, "one_density_is_within_0.05_eV_of_the_lowest_in_every_method": true, "energy_of_each_added_molecule_eV": {"from 2.25 to 4.51 per nm²": {"rev-vdW-DF2": -2.5, "r²SCAN+rVV10": -2.7, "optB88-vdW": -3.1, "BEEF-vdW": -1.8}}, "note": "An added molecule's energy is a small difference between two layers, which magnifies their errors several times."}, "structure_of_one_layer": {"molecules_per_nm²": 4.51, "cell_Å": [[6.32, 3.705, 0.0], [-5.65, 3.705, 0.0], [0.0, 0.0, 48.0]], "atoms_Å": ["O -3.97 3.23 1.00 held", "O 5.03 4.15 1.45 held", "O -1.21 4.24 1.54 held", "Zr -2.44 2.35 1.90 held", "O 2.58 4.36 1.93 held", "Zr 3.83 2.60 2.15 held", "Zr 0.66 3.83 2.43 held", "O 1.80 2.03 2.14 held", "Zr 0.59 0.35 2.43 held", "O 0.23 5.85 2.95 held", "O -0.56 2.26 3.15 held", "O -3.38 3.10 3.50 held", "O 3.77 2.97 4.14", "O 1.05 3.92 4.52", "O 0.24 0.31 4.75", "Zr -0.11 5.78 5.08", "O -1.40 4.16 5.22", "Zr -0.27 2.31 5.32", "Zr -3.36 3.57 5.51", "O -2.22 1.73 5.61", "Zr 2.82 3.85 5.78", "O 1.80 1.88 6.05", "O 1.67 5.69 6.31", "O 4.51 2.90 6.67", "O -0.23 2.78 7.38", "O -3.00 3.69 7.72", "O 2.46 3.74 7.92", "Zr 1.48 1.77 8.19", "O 0.19 0.19 8.30", "Zr 2.00 5.76 8.49", "Zr 4.55 3.37 8.71", "O 0.04 5.16 8.77", "Zr -1.25 3.56 9.03", "O -2.29 1.65 9.15", "O -2.44 5.45 9.51", "O 0.50 2.57 9.87", "O 4.24 -0.16 11.28", "C 3.58 0.48 12.18", "O 2.79 1.45 11.92", "C 3.77 0.10 13.63", "C 4.59 -1.15 13.94", "C 4.68 -1.38 15.46", "C 5.47 -2.62 15.87", "C 5.56 -2.81 17.38", "C 6.34 -4.05 17.81", "C 6.42 -4.24 19.33", "C 7.22 -5.48 19.73", "C 7.31 -5.70 21.25", "C 8.16 -6.91 21.61", "C 8.31 -7.14 23.11", "N 9.33 -8.17 23.35", "H 2.76 0.03 14.08", "H 4.23 0.99 14.12", "H 4.13 -2.03 13.44", "H 5.60 -1.05 13.52", "H 5.13 -0.49 15.93", "H 3.66 -1.46 15.88", "H 5.02 -3.52 15.41", "H 6.50 -2.56 15.45", "H 6.02 -1.91 17.84", "H 4.53 -2.86 17.80", "H 7.36 -4.01 17.39", "H 5.87 -4.95 17.36", "H 6.89 -3.35 19.78", "H 5.41 -4.30 19.75", "H 6.76 -6.38 19.27", "H 8.24 -5.42 19.31", "H 7.74 -4.79 21.72", "H 6.29 -5.80 21.67", "H 9.17 -6.79 21.19", "H 7.74 -7.82 21.15", "H 8.54 -6.17 23.61", "H 7.35 -7.49 23.54", "H 10.24 -7.80 23.04", "H 9.41 -8.38 24.35", "O -0.35 7.01 10.80", "C 0.75 6.60 11.28", "O 1.79 6.31 10.58", "C 0.88 6.41 12.77", "C 1.66 5.14 13.12", "C 1.76 4.91 14.62", "C 2.56 3.66 14.99", "C 2.65 3.43 16.49", "C 3.44 2.18 16.88", "C 3.54 1.98 18.40", "C 4.33 0.74 18.80", "C 4.41 0.54 20.31", "C 5.22 -0.70 20.72", "C 5.31 -0.88 22.23", "N 6.01 -2.12 22.58", "H -0.14 6.40 13.20", "H 1.39 7.30 13.17", "H 1.19 4.27 12.63", "H 2.67 5.21 12.67", "H 2.22 5.79 15.11", "H 0.74 4.83 15.05", "H 2.11 2.78 14.49", "H 3.58 3.74 14.56", "H 3.11 4.32 16.97", "H 1.63 3.37 16.92", "H 4.46 2.24 16.45", "H 2.97 1.29 16.42", "H 4.00 2.87 18.85", "H 2.52 1.92 18.82", "H 3.87 -0.16 18.33", "H 5.35 0.80 18.38", "H 4.85 1.44 20.79", "H 3.39 0.46 20.72", "H 6.24 -0.63 20.30", "H 4.77 -1.61 20.27", "H 5.77 0.03 22.67", "H 4.29 -0.93 22.65", "H 6.95 -2.13 22.15", "H 6.18 -2.16 23.59", "H -2.66 5.42 10.58", "H 0.48 2.35 10.82"]}, "run_times": ["rev-vdW-DF2 relaxation of a molecule in VASP, with the learned potential PET-MAD-S choosing the steps, 4 runs (40 atoms): 413 to 710 s each on 32 vCPUs (AMD EPYC).", "single points of a molecule in VASP, in rev-vdW-DF2, optB88-vdW, BEEF-vdW (40 atoms): 403 s on 32 vCPUs (AMD EPYC).", "single points of a molecule in VASP, in r²SCAN+rVV10 (40 atoms): 437 s on 32 vCPUs (AMD EPYC).", "search over packings with the learned potential PET-MAD-S and D3, 6 runs (58 to 116 atoms): 564 to 1,579 s each on 32 vCPUs (AMD EPYC, Intel Xeon).", "rev-vdW-DF2 relaxation in VASP, with the learned potential PET-MAD-S choosing the steps, 6 runs (76 to 116 atoms): 601 to 1,293 s each on 32 vCPUs (AMD EPYC).", "rev-vdW-DF2 relaxation in VASP, with the learned potential PET-MAD-S choosing the steps, 3 runs (36 atoms): 963 to 1,071 s each on 16 vCPUs (AMD EPYC, Intel Xeon).", "single points in VASP, in rev-vdW-DF2, optB88-vdW, BEEF-vdW, 2 runs (76 to 116 atoms): 798 to 1,589 s each on 32 vCPUs (AMD EPYC, Intel Xeon).", "single points in VASP, in r²SCAN+rVV10, 3 runs (36 to 116 atoms): 1,068 to 1,168 s each on 32 vCPUs (AMD EPYC).", "single points in VASP, in rev-vdW-DF2, with spin, 2 runs (76 to 116 atoms): 502 to 729 s each on 32 vCPUs (AMD EPYC).", "single points in VASP, in rev-vdW-DF2, optB88-vdW, BEEF-vdW (36 atoms): 792 s on 16 vCPUs (AMD EPYC).", "search over packings with the learned potential PET-MAD-S and D3, 6 runs (47 to 76 atoms): 228 to 522 s each on 16 vCPUs (AMD EPYC, Intel Xeon)."]}